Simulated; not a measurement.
{"series": "The slip by 1/2[1 -1 1] on (1 1 0) in bcc W, by normal strain", "what_changes": "the normal strain", "about": "These values are gathered from the members' own records, and the series may have further members that aren't given here. A pair of members is compared in the methods that have both. The methods disagree on it if two put it in opposite orders, each by more than any stated margin, and it's otherwise too close to tell if one is within that margin. Signs are counted likewise. A percentage is null where the mean size is within the margin. Agreement between methods doesn't show that they're right.", "quantities": [{"quantity": "the highest energy on the straight path, in mJ/m²", "methods_and_checks": [{"for": ["−3% of normal strain", "+3% of normal strain"], "about": "r²SCAN relaxed a member in the DFT code, with plane waves and PAW, and any other functional is a single point on that structure, scaled to its own volume but for HSE06 and TASK. The strain lies along the normal, with the plane's lattice held. Every functional's energy is at r²SCAN's constant normal stress, and counts the work done against that, which is most of the strain's effect, so their agreement on it says little. The energy of slip hasn't been checked against measurements. The effect of strain or of carriers hasn't been checked against measurements."}, {"for": ["none"], "about": "r²SCAN relaxed a member in the DFT code, with plane waves and PAW, and any other functional is a single point on that structure, scaled to its own volume but for HSE06 and TASK. The energy of slip hasn't been checked against measurements."}], "members": [{"member": "−3% of normal strain", "r2SCAN": 2246.0, "PBEsol": 2115.0, "RPBE": 2003.0, "LDA": 2110.0}, {"member": "none", "r2SCAN": 1942.0, "PBEsol": 1816.0, "RPBE": 1700.0, "LDA": 1814.0}, {"member": "+3% of normal strain", "r2SCAN": 1658.0, "PBEsol": 1536.0, "RPBE": 1413.0, "LDA": 1535.0}], "agreement": {"margin": 5.0, "all methods": {"on_each_member's_sign": {"agree": 3, "disagree": 0}, "on_each_pair's_order": {"agree": 3, "disagree": 0}}, "PBEsol against r2SCAN": {"on_each_member's_sign": {"agree": 3, "disagree": 0}, "on_each_pair's_order": {"agree": 3, "disagree": 0}, "mean_difference": -126.0, "mean_absolute_difference_as_percent_of_the_mean_size": 6.5, "mean_absolute_difference_in_changes_between_members_as_percent_of_their_mean_size": 1.5}, "RPBE against r2SCAN": {"on_each_member's_sign": {"agree": 3, "disagree": 0}, "on_each_pair's_order": {"agree": 3, "disagree": 0}, "mean_difference": -243.0, "mean_absolute_difference_as_percent_of_the_mean_size": 12.5, "mean_absolute_difference_in_changes_between_members_as_percent_of_their_mean_size": 0.5}, "LDA against r2SCAN": {"on_each_member's_sign": {"agree": 3, "disagree": 0}, "on_each_pair's_order": {"agree": 3, "disagree": 0}, "mean_difference": -129.0, "mean_absolute_difference_as_percent_of_the_mean_size": 6.6, "mean_absolute_difference_in_changes_between_members_as_percent_of_their_mean_size": 2.2}}}]}